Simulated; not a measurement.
{"reaction": "MoCp(CO)(NO) + HBr → MoHCpBr(CO)(NO)", "what": "Oxidative addition in the gas: the metal inserts into the Br–H bond of HBr.", "abbreviations": {"Cp": "cyclopentadienyl, C5H5"}, "about": "One reaction of two uncharged molecules in the gas. The first is a precursor for atomic layer or chemical vapour deposition, a fragment of one or the product of its earlier exchanges, and the other a co-reactant, etchant, by-product or radical that it may meet. Such reactions run where doses overlap, and are only analogues of those on a surface. The reaction was listed by rule, so the same pair may react faster in another way, and its molecules may never have been made. Each is taken as a monomer, though some, such as BH3 and many of Al's, dimerise. Formulas show which atoms are joined, and no multiple bonds.", "method": {"program": "PySCF 2.15.1, in Gaussian basis sets with density fitting. Elements beyond Kr have scalar-relativistic core potentials, and lighter ones no relativity.", "search": "The learned potential OrbMol-v2 searched each molecule's shapes, conformers and spins. It sought the path from random guesses with the bonds half made, and by drawing the free molecules together, and followed each saddle down on both sides. Isomers of one complex are taken to interconvert freely.", "structures": "The lowest few forms of each molecule and the lowest path's saddles were relaxed in ωB97X-D3(BJ), in def2-TZVP with def2-SVP on C and H. So were that path's intermediates, and the reactants' complex and the deepest one where the potential binds them by over 34 kJ/mol, in one whole spin. That functional also gave the harmonic vibrations (by finite differences), the dipoles, the Mayer bond orders and the Hirshfeld charges, whose free atoms are spherical, spin-restricted Hartree–Fock ones. A structure that is marked as repeated is ωB97X-V's instead, as are its vibrations.", "energies": "Single points on those structures in def2-TZVPD, with no counterpoise correction. ωB97M-V is the main method, and each molecule has the spin that is lowest in it. Open shells are unrestricted, and so is a singlet saddle, pair's complex or molecule with a partly filled d shell, where ωB97X-D3(BJ) finds that lower. Those states were tested for stability only in that functional, from which the others start. The d⁰ molecules of Cr, Ru and Os were tested too, unless a doubt says otherwise, but are taken as open shells only where all four functionals prefer that by 8 kJ/mol or more, since exact exchange favours it. Other singlet molecules are restricted and untested. r²SCAN has no exact exchange, and usually puts barriers too low. Spin–orbit coupling is left out, but for the levels of free O, OH and halogen atoms, which are from separate first-order PBE0 runs in our DFT code.", "thermal_terms": "Ideal gases at 1 bar, of rigid rotors with unscaled harmonic vibrations, each in one conformer. The entropy of modes under about 100 cm⁻¹ is damped by Grimme's formula. All the methods share these terms.", "rates": "Transition-state theory from the free reactants over each saddle, with Eckart's tunnelling. That is in series with their meeting, as hard spheres 5 Å across, and with the products' parting, by detailed balance with such a meeting (or for a single product, with its falling apart at kT/h). They're forward rates, in the limit of high pressure, with any complex in a steady state. An error of 10 kJ/mol changes one eightfold at 300 °C. The shared entropies' error can be tenfold too, and isn't in the spread."}, "known_errors": ["Against measurements on small molecules, ωB97M-V missed three of our five marks. Its reaction enthalpies are off by 7 kJ/mol on average (8%) in 27 cases with no transition metal, which passed, and by 20 (24%) in 14 with one, which missed. Its 16 rates of abstraction are off threefold on average, which passed. Its 12 other rates are off twentyfold, and their changes between like cases by 106%, which missed. The worst are its only two of transition metals: Ti(NMe2)4 with NH3 is ten million times too slow, for no known reason, and Fe(CO)4 with H2, which changes spin, 20,000 times too fast. Its 20 activation energies are off by 7 kJ/mol (42%), which missed. In that order CCSD(T), which lacks that Ti case, is off by 6%, 16%, elevenfold, eightfold and 21%. Four more cases have no calculated rate. Nearly all the rates are of silanes and germanes, and none is of Mo, W, Ru, Rh or Ir, nor of an exchange between centres, a silylation, an addition to an oxo or a transfer of O.", "In 47 random cases with a rate, most of them small, a separate search from other random starts gave one over ten times higher in 1 (2%), by 300,000 times, and over ten times lower in 2.", "DFT refines only the potential's lowest saddle for a stage, unless that fails. "], "molecules": {"MoCp(CO)(NO)": {"repeated": "So it was repeated in ωB97X-V, which gave any structure and vibrations here. ", "spin": "singlet", "other_spins_over_it_kJ_mol": {"triplet": {"ωB97M-V": 16.7, "PW6B95-D3(BJ)": 25.8, "PBE0-D3(BJ)": 17.0, "r²SCAN-D4": 19.1}}, "charges_e": ["Mo +0.43"], "dipole_D": 4.11, "symmetry_number": 1}, "HBr": {"spin": "singlet", "reacting_bonds": ["Br–H 1.42 Å, order 0.99"], "charges_e": ["Br -0.10"], "dipole_D": 0.95, "symmetry_number": 1}, "MoHCpBr(CO)(NO)": {"spin": "singlet", "reacting_bonds": ["Mo–Br 2.57 Å, order 0.92", "Mo–H 1.68 Å, order 0.77"], "charges_e": ["Mo +0.41"], "dipole_D": 5.2, "symmetry_number": 1}}, "the_parted_bond_in_the_product": "Br–H 3.98 Å, order 0.00", "reaction_enthalpy_at_298_K_kJ_mol": {"ωB97M-V": -180.4, "PW6B95-D3(BJ)": -176.6, "PBE0-D3(BJ)": -181.6, "r²SCAN-D4": -186.5, "range": "9.9 kJ/mol, 5% of their mean size", "signs": "agree"}, "of_which_zero_point_kJ_mol": 10.9, "reaction_entropy_at_298_K_J_mol_K": -151.4, "ωB97M-V_reaction_free_energy_at_1_bar_kJ_mol": {"100 °C": -123.6, "200 °C": -108.0, "300 °C": -92.4, "400 °C": -76.8}, "paths": [{"whole_spin": "singlet", "tries": 80, "path": "The lowest found. A lower one may exist.", "stages": [{"no_barrier": "On the potential the free reactants can fall together into the product with no barrier. ωB97X-D3(BJ) single points at 23 places on that approach, from +8 to -176 kJ/mol over those molecules in their lowest spins, show none over 4 kJ/mol, though one between two of them wouldn't show, and that functional and basis tend to bind more than ωB97M-V does."}], "lowest_complexes_found": [{"what": "the reactants' complex", "enthalpy_over_the_free_reactants_at_298_K_kJ_mol": {"ωB97M-V": -78.3, "PW6B95-D3(BJ)": -78.0, "PBE0-D3(BJ)": -83.5, "r²SCAN-D4": -81.8, "range": "5.5 kJ/mol, 7% of their mean size", "signs": "agree"}, "entropy_at_298_K_J_mol_K": -138.7, "parting": ["Br–H 1.43 Å, order 0.93"], "forming": ["Mo–Br 2.61 Å, order 0.47", "Mo–H 3.34 Å, order 0.00"], "charge_on_the_first_reactants_atoms_e": -0.19}]}], "rates": {"no_saddle": "The methods enter only by the reaction's free energy, so their agreement says nothing of the rate's error.", "°C": [100, 200, 300, 400], "log10_rate_constant_cm3_per_molecule_and_s": {"hard spheres": [-9.5, -9.5, -9.4, -9.4]}, "ωB97M-V_log10_chance_per_collision": [0.0, 0.0, 0.0, 0.0], "ωB97M-V_limited_at_300_°C_by": "the reactants' meeting, so this is only a ceiling, and the need to line up can make the real rate far lower"}, "doubts": ["A single product has to lose its energy in collisions, so at a reactor's low pressure the rate can be far lower, or the product may fall apart in another way.", "Some of these results are doubtful; see the notes after them."], "notes_on_the_results": {"doubts": ["The product's values are for its lowest isomer, whose new ligands are 138° apart. The path may end in a higher isomer that has them side by side, and no way between the two was sought."]}, "run_times": ["search over shapes, conformers and spins, with the learned potential OrbMol-v2, 3 runs (2 to 17 atoms): 14 to 157 s each on 4 vCPUs (AMD EPYC).", "ωB97X-D3(BJ) relaxations and vibrations, and single points in four functionals, in PySCF (15 atoms): 5,274 s on 8 vCPUs (AMD EPYC).", "ωB97X-D3(BJ) relaxations and vibrations, and single points in four functionals, in PySCF (2 atoms): 10 s on 4 vCPUs (AMD EPYC).", "ωB97X-D3(BJ) relaxations and vibrations, and single points in four functionals, in PySCF (17 atoms): 3,619 s on 16 vCPUs (AMD EPYC).", "search for a reaction's path, with the learned potential OrbMol-v2 (17 atoms): 466 s on 16 vCPUs (AMD EPYC).", "ωB97X-D3(BJ) single points along a path, in PySCF (17 atoms): 1,076 s on 16 vCPUs (AMD EPYC).", "ωB97X-D3(BJ) relaxation of a complex, its vibrations, and single points in four functionals, in PySCF (17 atoms): 2,195 s on 16 vCPUs (AMD EPYC).", "ωB97X-V relaxations and vibrations, and single points in four functionals, in PySCF (15 atoms): 2,384 s on 32 vCPUs (AMD EPYC)."]}